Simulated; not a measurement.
{"formula": "Sc6Ag5Zn", "space_group": "Cmmm", "property": "plasma frequency and Fermi velocity", "method": {"name": "r²SCAN", "program": "The DFT code and BoltzTraP2 26.3.1", "known_error": "In our tests on 28 metals, its plasma frequencies missed the measured ones by 13% in the median and were mostly too high, most of all in the magnets Fe and FeSn, at 1.7 and 2.6 times the measured."}, "notes": ["BoltzTraP2 interpolated the bands from 7322 irreducible k-points. The sums over the Fermi surface are at 300 K, without spin–orbit coupling. The plasma frequency is Drude's, unscreened. All electrons are taken to have one mean free path λ, which isn't calculated. Correlations that make electrons heavier are left out."], "structure": {"cell": {"a": 4.807, "b": 14.421, "c": 6.82}, "sites": [["Sc", "4k", 0, 0, 0.253], ["Sc", "8n", 0, 0.3346, 0.2519], ["Ag", "2b", 0.5, 0, 0], ["Ag", "4i", 0, 0.1681, 0], ["Ag", "4j", 0, 0.1648, 0.5], ["Zn", "2c", 0.5, 0, 0.5]], "relaxed_in": "r²SCAN", "starting_structure": "a guess, made by putting other elements into another crystal's structure, and relaxing or resizing it with learned potentials"}, "values": {"plasma_frequency_eV": 4.17, "rms_fermi_velocity_1e5_m_per_s": 4.43, "resistivity_times_mean_free_path_1e-16_ohm_m2": 13.2, "lowest_plasma_frequency_eV": 4.08, "highest_plasma_frequency_eV": 4.29, "resistivity_times_mean_free_path_along_best_axis_1e-16_ohm_m2": 12.7, "resistivity_times_mean_free_path_along_worst_axis_1e-16_ohm_m2": 13.6}, "ground_state": {"method": "r²SCAN", "program": "dft", "energy_above_hull_meV_per_atom": 2, "magnetic_order": "none"}, "notes_on_the_results": {"notes": ["The plasma frequency is 4.29 eV along c, 4.15 along a and 4.08 along b, with a root mean square of 4.17. On their own k-mesh, these sums have 0.67 states per eV and atom at the Fermi level.", "The resistivity times λ is 12.7 × 10⁻¹⁶ Ω m² along c, 13.2 along a and 13.6 along b, with a harmonic mean of 13.2."]}, "run_times": {"this_property": ["r²SCAN single point with band energies, 21 runs (12 atoms, 192 k-points): from 11 s (bands at 70 k-points) to 40 s (bands at 915 k-points) on 16 vCPUs (AMD EPYC), summing to 9.2 min.", "BoltzTraP2, band interpolation and Boltzmann transport, 5 runs (12 atoms, 11 bands): from 3 s (70 irreducible k-points) to 33 s (2,620 irreducible k-points) on 4 vCPUs (AMD EPYC), summing to 53 s.", "BoltzTraP2, band interpolation and Boltzmann transport (12 atoms, 11 bands, 7,322 irreducible k-points): 2.9 min on 32 vCPUs (AMD EPYC).", "Together these used 4.1 vCPU-hours."]}}